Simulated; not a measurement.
{"solid": "NbI3", "about": "A crystal that was tested as a rival to conductors in their atomic layer deposition. It may be unstable, or no solid at these temperatures. It was relaxed from a database's structure, with no shaking. No other forms were searched, so this needn't be the lowest or the usual one.", "method": "Plane-wave PAW DFT, with no Hubbard U or spin–orbit coupling. rev-vdW-DF2 made the structures, and the other functionals are single points on those. Each energy had a search for lower electronic states, and is extrapolated to no smearing. optB88-vdW is close kin to rev-vdW-DF2, so their agreement shows little, and RPBE has no dispersion, which leaves layered and molecular crystals strained or unbound. Every functional's thermal terms come from rev-vdW-DF2's harmonic phonons (by phonopy), at a fixed volume, with no electronic, magnetic or configurational entropy. Melting, sublimation and other changes of phase are ignored.", "lab_check": "This sort of solid hasn't been checked against measurements here.", "formation_in_eV_an_atom": {"from": "solid Nb and I₂ as an ideal gas at 1 bar", "static_energy": {"rev-vdW-DF2": -0.739, "r²SCAN+rVV10": -0.888, "optB88-vdW": -0.81, "RPBE": -0.436}, "agreement_on_that": "The methods agree on the sign, and range over 0.45 eV an atom, or 63% of their mean.", "enthalpy_at_298_K": {"rev-vdW-DF2": -0.724, "r²SCAN+rVV10": -0.874, "optB88-vdW": -0.796, "RPBE": -0.422}, "free_energy_at_200_°C": {"rev-vdW-DF2": -0.441, "r²SCAN+rVV10": -0.59, "optB88-vdW": -0.512, "RPBE": -0.138}, "free_energy_at_300_°C": {"rev-vdW-DF2": -0.383, "r²SCAN+rVV10": -0.532, "optB88-vdW": -0.454, "RPBE": -0.08}, "free_energy_at_400_°C": {"rev-vdW-DF2": -0.326, "r²SCAN+rVV10": -0.476, "optB88-vdW": -0.398, "RPBE": -0.023}}, "in_rev-vdW-DF2": {"space_group": "P6_3/mcm (193)", "begun_in": "C2/m", "volume_in_Å³_an_atom": 35.4, "shortest_distances_in_Å": {"I–Nb": 2.842, "Nb–Nb": 3.135}, "structure": {"cell": {"a_Å": 7.222, "b_Å": 7.222, "c_Å": 6.269, "alpha": 90.0, "beta": 90.0, "gamma": 120.0}, "fractional_positions": "Nb 0.0000 0.0000 0.0000; Nb 0.0000 0.0000 0.5000; I 0.6718 0.0000 0.2500; I 0.6718 0.6718 0.7500; I 0.3282 0.0000 0.7500; I 0.3282 0.3282 0.2500; I 0.0000 0.3282 0.7500; I 0.0000 0.6718 0.2500"}, "phonons": {"atoms_in_the_supercell": 24, "highest_in_cm⁻¹_with_no_LO–TO_splitting": 202, "zero_point_energy_in_eV_an_atom": 0.018, "entropy_at_298_K_in_J/K_a_mole_of_formula_units": 194.5}}, "Kohn–Sham_gap_in_eV_on_the_k-mesh,_which_can_miss_the_band_edges_or_a_crossing": {"rev-vdW-DF2": 0.0, "r²SCAN+rVV10": 0.2, "optB88-vdW": 0.0, "RPBE": 0.0}, "moments_in_μB": {"rev-vdW-DF2": {"largest_on_an_atom": 0.98, "net_a_formula_unit": 0.0}, "r²SCAN+rVV10": {"largest_on_an_atom": 1.17, "net_a_formula_unit": 0.0}, "optB88-vdW": {"largest_on_an_atom": 1.0, "net_a_formula_unit": 0.0}, "RPBE": {"largest_on_an_atom": 1.06, "net_a_formula_unit": 0.0}}, "doubts": ["Only collinear magnetic orders that fit this cell were searched. Without a U these functionals describe such a salt's open d shells poorly.", "Some of these results are doubtful; see the notes after them."], "notes_on_the_results": {"doubts": ["2.8% of its modes are imaginary, down to 92i cm⁻¹, so either this structure would distort or the supercell or its k-mesh is too small. They count as 50 cm⁻¹, which makes its entropy doubtful."]}, "run_times": ["rev-vdW-DF2 relaxation of a crystal, 2 runs (8 atoms): 9 to 12 s each on 16 vCPUs (AMD EPYC).", "rev-vdW-DF2 single point, with a search for lower electronic states, 2 runs (8 atoms): 18 to 31 s each on 16 vCPUs (AMD EPYC).", "r²SCAN+rVV10 single point, with a search for lower electronic states (8 atoms): 82 s on 16 vCPUs (AMD EPYC).", "optB88-vdW single point, with a search for lower electronic states (8 atoms): 19 s on 16 vCPUs (AMD EPYC).", "RPBE single point, with a search for lower electronic states (8 atoms): 16 s on 16 vCPUs (AMD EPYC).", "rev-vdW-DF2 forces for phonopy's finite displacements, in the DFT code (24 atoms): 53 s on 16 vCPUs (AMD EPYC)."]}